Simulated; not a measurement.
{"material": "amorphous Si₄₅Ta₄₃Y₁₂ oxide", "family": "silicate, aluminate and oxynitride glasses", "design": {"Al": 0, "Mg": 0, "Sr": 0, "La": 0, "Y": 12, "Sc": 0, "Ta": 43, "Ti": 0, "nitrogen": 0}, "nominal_atomic_percent": {"Si": 14.26, "Ta": 13.63, "Y": 3.8, "O": 68.3}, "method": "One small cell of this glass, which a learned potential quenched from the melt. r²SCAN in the DFT code relaxed the atoms without spin, in a cell whose volume the potential had set, and HSE06 was run on the result. A gap lies between a cell's highest filled and lowest empty levels at Γ, so tail and defect states count. The formation energy is from the elements' crystals and O₂ and N₂ molecules, with no correction. The quench is many orders of magnitude faster than any real melt's, and the glass has no hydrogen or pores, so a deposited film may be denser or lighter. This composition may crystallise or unmix when it is really melted.", "check_against_measurements": "None of these values has been checked against measurements.", "atoms_in_the_cell": {"O": 56, "Si": 12, "Ta": 11, "Y": 3}, "shows_crystalline_order": false, "formation_energy_ev_per_atom": -3.015, "r2scan_gap_ev": 4.02, "hse06_gap_ev": 5.145, "relaxation": {"converged": true, "steps": 8, "energy_change_ev": -0.276, "largest_force_left_ev_per_angstrom": 0.033}, "structure_from_the_learned_potential": {"cubic_cell_side_angstrom": 10.726, "positions_angstrom": {"O": [[0.718, 5.19, 10.542], [4.617, 10.557, 9.877], [5.814, 3.652, 9.466], [9.579, 9.74, 8.003], [2.565, 2.867, 3.032], [8.632, 2.549, 10.678], [1.754, 0.696, 8.733], [4.213, 3.844, 4.683], [2.357, 10.586, 4.197], [7.623, 7.454, 5.279], [1.109, 7.257, 2.23], [6.107, 4.158, 6.367], [8.327, 10.366, 0.252], [0.415, 2.648, 9.726], [9.507, 6.749, 7.141], [4.581, 0.303, 2.429], [7.415, 8.776, 9.267], [6.988, 0.74, 8.715], [0.144, 2.629, 1.67], [2.365, 0.452, 0.581], [1.686, 6.13, 8.243], [5.678, 8.652, 3.669], [5.884, 9.199, 1.077], [0.023, 10.254, 10.459], [3.459, 8.748, 2.182], [7.99, 3.183, 7.792], [6.182, 1.389, 0.355], [2.221, 8.956, 9.87], [2.496, 3.6, 7.678], [0.398, 1.662, 4.001], [10.567, 7.557, 9.505], [7.886, 2.526, 5.187], [9.179, 4.792, 1.644], [8.79, 7.72, 0.558], [10.02, 6.677, 4.504], [0.436, 4.363, 3.558], [0.152, 10.289, 5.705], [10.2, 1.491, 7.21], [8.127, 0.672, 3.321], [2.059, 1.55, 6.055], [2.8, 5.567, 3.163], [7.252, 6.712, 2.817], [5.931, 0.833, 4.956], [3.663, 5.816, 10.526], [5.42, 6.188, 4.688], [3.953, 5.559, 6.796], [10.722, 4.139, 7.676], [3.771, 2.791, 0.165], [1.642, 5.373, 5.724], [8.449, 4.939, 5.7], [0.262, 9.919, 2.556], [8.297, 0.056, 5.925], [9.076, 5.084, 9.706], [4.77, 4.163, 2.119], [6.454, 5.567, 0.387], [1.746, 7.914, 4.626]], "Si": [[1.62, 10.42, 10.027], [4.959, 9.377, 2.388], [7.655, 3.672, 6.267], [9.67, 0.014, 6.74], [8.893, 6.487, 5.647], [4.947, 4.996, 5.672], [2.406, 5.147, 7.149], [3.586, 4.2, 3.188], [7.539, 0.97, 4.783], [1.164, 0.636, 5.055], [0.882, 2.916, 3.087], [6.479, 7.293, 4.13]], "Ta": [[1.09, 6.129, 4.077], [1.725, 8.924, 3.049], [4.208, 1.028, 0.548], [8.014, 6.183, 1.194], [10.431, 5.797, 8.505], [10.178, 3.844, 0.175], [7.258, 2.452, 9.384], [1.037, 2.334, 7.961], [6.55, 10.158, 10.192], [4.816, 4.495, 0.19], [9.352, 9.025, 9.768]], "Y": [[9.564, 0.645, 1.792], [4.009, 1.36, 4.551], [1.89, 7.052, 10.721]]}}, "structure_relaxed_by_dft": {"cubic_cell_side_angstrom": 10.726, "positions_angstrom": {"O": [[0.703, 5.151, 10.477], [4.617, 10.573, 9.938], [5.819, 3.643, 9.459], [9.592, 9.771, 8.005], [2.584, 2.859, 3.034], [8.631, 2.545, 10.701], [1.743, 0.706, 8.735], [4.214, 3.845, 4.689], [2.358, 10.567, 4.178], [7.622, 7.494, 5.339], [1.139, 7.241, 2.178], [6.064, 4.124, 6.388], [8.317, 10.36, 0.234], [0.352, 2.661, 9.663], [9.504, 6.765, 7.132], [4.628, 0.335, 2.483], [7.414, 8.769, 9.25], [6.989, 0.713, 8.737], [0.156, 2.597, 1.646], [2.382, 0.486, 0.571], [1.691, 6.141, 8.247], [5.702, 8.696, 3.732], [5.941, 9.242, 1.122], [0.016, 10.257, 10.464], [3.522, 8.771, 2.218], [7.941, 3.138, 7.792], [6.182, 1.437, 0.314], [2.242, 8.984, 9.929], [2.457, 3.62, 7.628], [0.402, 1.631, 3.971], [10.559, 7.564, 9.492], [7.869, 2.533, 5.18], [9.228, 4.873, 1.62], [8.773, 7.718, 0.543], [9.982, 6.611, 4.497], [0.462, 4.34, 3.536], [0.124, 10.295, 5.67], [10.201, 1.505, 7.175], [8.105, 0.67, 3.336], [2.028, 1.538, 6.042], [2.807, 5.57, 3.21], [7.256, 6.743, 2.893], [5.915, 0.834, 4.993], [3.719, 5.732, 10.479], [5.435, 6.205, 4.722], [3.933, 5.581, 6.786], [10.723, 4.158, 7.61], [3.799, 2.795, 0.164], [1.612, 5.439, 5.714], [8.389, 4.951, 5.736], [0.268, 9.891, 2.553], [8.27, 0.067, 5.944], [9.085, 5.014, 9.661], [4.788, 4.155, 2.142], [6.502, 5.531, 0.45], [1.678, 7.933, 4.581]], "Si": [[1.622, 10.443, 10.05], [5.008, 9.405, 2.423], [7.618, 3.655, 6.284], [9.668, 0.026, 6.721], [8.871, 6.481, 5.661], [4.941, 4.998, 5.68], [2.39, 5.175, 7.131], [3.586, 4.206, 3.198], [7.521, 0.976, 4.801], [1.169, 0.607, 5.024], [0.892, 2.889, 3.069], [6.482, 7.332, 4.193]], "Ta": [[1.065, 6.134, 4.038], [1.739, 8.895, 2.992], [4.24, 1.04, 0.61], [8.015, 6.224, 1.267], [10.408, 5.759, 8.473], [10.18, 3.834, 0.172], [7.253, 2.423, 9.419], [1.037, 2.314, 7.931], [6.55, 10.139, 10.174], [4.881, 4.455, 0.204], [9.36, 9.02, 9.748]], "Y": [[9.554, 0.608, 1.802], [3.991, 1.369, 4.611], [1.916, 7.015, 10.548]]}}, "run_times": ["a learned potential's quench at 7 K/ps in LAMMPS, 4 melts to a run, 4 runs (400 to 401 atoms): 2,789 to 3,239 s each on 4 vCPUs (AMD EPYC, Intel Xeon).", "a learned potential's quench of 6 small cells in LAMMPS (79 atoms): 164 s on 4 vCPUs (AMD EPYC).", "r²SCAN relaxation, 6 runs (79 to 82 atoms): 40 to 211 s each on 16 vCPUs (AMD EPYC, Intel Xeon).", "r²SCAN single point, 6 runs (79 to 82 atoms): 8 to 11 s each on 16 vCPUs (Intel Xeon).", "HSE06 single point, 6 runs (79 to 82 atoms): 23 to 41 s each on 16 vCPUs (Intel Xeon)."]}